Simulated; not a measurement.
{"material": "Pnma SrSnO₃(010) on Pnma SrHfO₃(010)", "family": "junctions of semiconductors and insulators", "design": {"substrate": "SrHfO3", "film": "SrSnO3", "fit": 1}, "method": "One abrupt interface between two stoichiometric slabs in vacuum, at 0 K, with the film strained to the substrate. Indices are on the axes of each space group's standard setting. Each crystal was relaxed beforehand in r²SCAN+rVV10 in VASP. The learned potential PET-MAD ranked its faces and endings, and with D3 chose the arrangement, and but for magnetic metals and some other magnets set the film's thinning and inner displacements and each slab's far face, which DFT holds as they are. r²SCAN+rVV10 in our DFT code (PAW, 480 eV, dipole correction) relaxed up to 6 Å on each side of the interface, and the same atoms of each slab alone, for up to three pairs of endings. The values are those of the pair with the highest work of separation less the cost of its two cuts, which is the potential's less what the bare slabs gain in DFT. Band edges are those of the unstrained bulk crystals in HSE06, plus any spin–orbit shift from r²SCAN in VASP, lined up by the atoms' potentials in each slab's middle, and followed to the interface along any field there.", "check_against_measurements": {"summary": "The valence offsets were compared with published measurements on 103 pairs, whatever face was measured, and the conduction offsets on 40, many of them derived from measured gaps. They were 0.91 and 0.93 eV off (root mean square). Half of the valence offsets were within 0.38 eV, but 19 missed by over 1 eV, and the worst by 3.9 eV. Sorted afterwards, those with a face that is said to be made neutral by a partly filled plane, or with a warning of a field, did no better than predicting no change, and those with a gap of over 6 eV were about 1.2 eV off. The work and the dipole are unchecked. About a fifth of the library was added after this comparison: most of its magnets, ordered alloys and semimetals, every crystal of over 24 atoms, and those with Pr, Nd or a noble gas.", "properties": {"valence offset": {"bar": "missed, with a mean error in a change of 0.92 eV, against a bar of 0.35 and 1.76 for predicting no change", "least_change_taken_as_resolved": "0.95 eV"}, "conduction offset": {"bar": "missed, with a mean error in a change of 0.70 eV, against a bar of 0.35 and 1.42 for predicting no change", "least_change_taken_as_resolved": "0.95 eV"}}}, "warnings": ["Nothing tests how far the two crystals would react in time, or whether this interface could be grown. Other faces, endings or oxygen contents can give very different values."], "substrate": {"formula": "SrHfO3", "space_group": "Pnma", "lattice_lengths_A": [5.779, 8.146, 5.761], "face": "(010)", "cells_in_the_ending": 1, "outer_planes_before_relaxing": "Sr₂O₂, Hf₂O₂ at 1.9 Å, O₂ at 2.3 Å", "on_the_relaxed_bare_face": "each element's outermost atom lies at a depth of 0.0 Å for O, 0.2 Å for Sr and 2.0 Å for Hf", "hse06_gap_eV": 5.74, "r2scan_rvv10_gap_without_spin_orbit_coupling_eV": 4.77, "spin_orbit_coupling_included": true, "bare_ionisation_energy_eV": 5.27, "bare_electron_affinity_eV": -0.47}, "film": {"formula": "SrSnO3", "space_group": "Pnma", "lattice_lengths_A": [5.719, 8.081, 5.718], "face": "(010)", "cells_in_the_ending": 1, "outer_planes_before_relaxing": "Sn₂O₂, O₂ at 0.6 Å, Sr₂O₂ at 2.3 Å", "on_the_relaxed_bare_face": "each element's outermost atom lies at a depth of 0.0 Å for O, 0.2 Å for Sn and 2.1 Å for Sr", "note": "The lattice lengths are the unstrained crystal's, and the bare levels the strained film's.", "hse06_gap_eV": 3.57, "r2scan_rvv10_gap_without_spin_orbit_coupling_eV": 2.65, "spin_orbit_coupling_included": true, "bare_ionisation_energy_eV": 7.12, "bare_electron_affinity_eV": 3.55}, "fit": "1 cell of SrSnO₃(010) on 1 of SrHfO₃(010), with [001] along [001], in 33.3 Å² and 100 atoms; the film is strained by +1.1% and +0.8% in the plane and −0.4% along its normal", "values": {"valence_offset_eV": -0.05, "conduction_offset_eV": -2.22, "work_of_separation_J_per_m2": 3.2, "shortest_distance_across_A": 2.04, "interface_dipole_eV": 1.8, "alignment": "between types I and II, as the two valence edges are nearly level"}, "standard_errors": {}, "definitions": {"valence_offset_eV": "The film's valence edge less the substrate's.", "conduction_offset_eV": "The film's conduction edge less the substrate's.", "work_of_separation_J_per_m2": "The energy to part the interface into two relaxed slabs, with the film still strained.", "shortest_distance_across_A": "The shortest distance between an atom of the substrate and one of the film.", "interface_dipole_eV": "How far joining raises the film's levels against the substrate's, from where a common vacuum level puts them."}, "search": ["the learned potential PET-MAD, with D3's dispersion, relaxed 64 placings of 4 pairs of endings, and has a work of separation of 3.26 J/m² for this one", "SrHfO₃ ends, before relaxing and in one cell of its face, in Sr₂O₂, Hf₂O₂ at 1.9 Å, O₂ at 2.3 Å", "SrSnO₃ ends, before relaxing and in one cell of its face, in Sn₂O₂, O₂ at 0.6 Å, Sr₂O₂ at 2.3 Å"], "other_endings": ["in the same DFT with SrHfO₃ ending in Hf₂O₂, O₂ at 0.6 Å, Sr₂O₂ at 2.3 Å and SrSnO₃ ending in Sr₂O₂, Sn₂O₂ at 1.9 Å, O₂ at 2.3 Å, which ranks 0.27 J/m² behind: valence offset −0.10 eV, conduction offset −2.27 eV, dipole −1.47 eV and work of separation 2.93 J/m², with a bare ionisation energy of 6.80 eV for SrHfO₃, a bare ionisation energy of 5.43 eV for SrSnO₃ and O–Hf nearest across (its joined cell's furthest atom, of Sr, moved 0.04 Å)", "in the same DFT with SrHfO₃ ending in Hf₂O₂, O₂ at 0.6 Å, Sr₂O₂ at 2.3 Å, which ranks 0.79 J/m² behind: valence offset +0.29 eV, conduction offset −1.88 eV, dipole +0.60 eV and work of separation 2.41 J/m², with a bare ionisation energy of 6.80 eV for SrHfO₃ and Sn–O nearest across (its joined cell's furthest atom, of O, moved 0.41 Å)"], "bonding": "shortest distance across 2.04 Å (Sn–O, the film's atom first); contacts within 1.17 times their covalent radii and 0.7 Å of both atoms' shortest: Sn–O 6.0 per nm² at 2.04 Å, O–Sr 18.0 per nm² at 2.54–2.86 Å", "structure": {"cell_A": [[5.761, 0.0, 0.0], [0.0, 5.779, 0.0], [0.0, 0.0, 51.84]], "symbols": "O O Hf Hf O O Sr Sr O O O O Hf Hf O O Sr Sr O O O O Hf Hf O O Sr Sr O O O O Hf Hf O O Sr Sr O O O O Hf Hf O O Sr Sr O O Sr Sr O O O O Sn Sn O O Sr Sr O O O O Sn Sn O O Sr Sr O O O O Sn Sn O O Sr Sr O O O O Sn Sn O O Sr Sr O O O O Sn Sn O O", "substrate_atoms": 50, "positions_from_the_learned_potential_A": [[4.23, 1.35, 6.65], [4.41, 4.24, 6.65], [2.94, 2.9, 6.9], [5.71, 0.01, 6.9], [1.5, 4.38, 7.09], [1.38, 1.49, 7.08], [2.84, 0.08, 8.72], [0.04, 2.96, 8.71], [3.25, 2.84, 8.84], [5.4, 5.72, 8.84], [1.24, 1.65, 10.58], [1.64, 4.54, 10.59], [0.01, 5.77, 10.89], [2.87, 2.88, 10.89], [4.5, 4.15, 11.17], [4.14, 1.26, 11.17], [2.91, 5.64, 12.91], [5.73, 2.75, 12.91], [2.49, 2.97, 12.91], [0.39, 0.08, 12.91], [4.14, 1.26, 14.66], [4.5, 4.15, 14.66], [2.88, 2.89, 14.95], [0.0, 0.0, 14.95], [1.62, 4.52, 15.24], [1.26, 1.63, 15.24], [2.85, 0.14, 16.98], [0.03, 3.03, 16.98], [3.27, 2.81, 16.98], [5.37, 5.7, 16.98], [1.26, 1.63, 18.73], [1.62, 4.52, 18.73], [0.0, 0.0, 19.02], [2.88, 2.89, 19.02], [4.5, 4.15, 19.31], [4.14, 1.26, 19.31], [2.91, 5.63, 21.08], [5.74, 2.75, 21.08], [2.48, 2.98, 21.04], [0.4, 0.09, 21.04], [4.13, 1.27, 22.78], [4.51, 4.16, 22.78], [2.88, 2.89, 23.1], [0.0, 0.0, 23.1], [1.65, 4.55, 23.34], [1.23, 1.66, 23.34], [2.85, 0.14, 25.16], [0.03, 3.03, 25.16], [3.26, 2.81, 25.11], [5.38, 5.69, 25.11], [2.79, 5.56, 45.0], [0.1, 2.67, 45.0], [2.56, 2.98, 45.19], [0.32, 0.09, 45.19], [4.09, 1.19, 43.43], [4.55, 4.08, 43.42], [2.89, 2.86, 43.19], [5.75, 5.75, 43.19], [1.67, 4.54, 42.9], [1.22, 1.65, 42.9], [2.86, 0.15, 41.15], [0.02, 3.05, 41.15], [3.27, 2.78, 41.18], [5.37, 5.67, 41.18], [1.26, 1.61, 39.45], [1.62, 4.5, 39.46], [0.0, 5.76, 39.17], [2.88, 2.87, 39.17], [4.5, 4.14, 38.88], [4.14, 1.25, 38.88], [2.91, 5.6, 37.16], [5.73, 2.72, 37.16], [2.49, 2.96, 37.16], [0.4, 0.07, 37.16], [4.14, 1.25, 35.44], [4.5, 4.14, 35.43], [2.88, 2.87, 35.15], [0.0, 5.76, 35.15], [1.63, 4.5, 34.86], [1.26, 1.61, 34.86], [2.86, 0.14, 33.14], [0.03, 3.04, 33.14], [3.28, 2.79, 33.14], [5.37, 5.68, 33.14], [1.26, 1.61, 31.41], [1.62, 4.5, 31.41], [0.0, 5.77, 31.14], [2.88, 2.88, 31.14], [4.49, 4.16, 30.83], [4.15, 1.27, 30.83], [2.91, 5.61, 29.15], [5.73, 2.72, 29.15], [2.47, 2.96, 29.12], [0.41, 0.08, 29.12], [4.14, 1.25, 27.4], [4.5, 4.14, 27.4], [2.88, 2.87, 27.13], [5.76, 5.76, 27.13], [1.6, 4.48, 26.81], [1.28, 1.59, 26.8]], "relaxed_positions_A": [[4.23, 1.35, 6.65], [4.41, 4.24, 6.65], [2.94, 2.9, 6.9], [5.71, 0.01, 6.9], [1.5, 4.38, 7.09], [1.38, 1.49, 7.08], [2.84, 0.08, 8.72], [0.04, 2.96, 8.71], [3.25, 2.84, 8.84], [5.4, 5.72, 8.84], [1.24, 1.65, 10.58], [1.64, 4.54, 10.59], [0.01, 5.77, 10.89], [2.87, 2.88, 10.89], [4.5, 4.15, 11.17], [4.14, 1.26, 11.17], [2.91, 5.64, 12.91], [5.73, 2.75, 12.91], [2.49, 2.97, 12.91], [0.39, 0.08, 12.91], [4.14, 1.26, 14.66], [4.5, 4.15, 14.66], [2.88, 2.89, 14.95], [0.0, 0.0, 14.95], [1.62, 4.52, 15.24], [1.26, 1.63, 15.24], [2.85, 0.14, 16.98], [0.03, 3.03, 16.98], [3.27, 2.81, 16.98], [5.37, 5.7, 16.98], [1.26, 1.63, 18.73], [1.62, 4.52, 18.73], [0.0, 0.0, 19.02], [2.88, 2.89, 19.02], [4.5, 4.15, 19.31], [4.14, 1.26, 19.31], [2.91, 5.63, 21.06], [5.73, 2.74, 21.06], [2.48, 2.98, 21.06], [0.4, 0.09, 21.06], [4.13, 1.26, 22.8], [4.51, 4.15, 22.8], [2.88, 2.89, 23.09], [0.0, 0.0, 23.09], [1.64, 4.54, 23.37], [1.24, 1.65, 23.37], [2.85, 0.14, 25.14], [0.03, 3.04, 25.14], [3.27, 2.81, 25.12], [5.37, 5.69, 25.12], [2.79, 5.55, 44.99], [0.1, 2.67, 45.0], [2.56, 2.98, 45.19], [0.32, 0.09, 45.19], [4.09, 1.19, 43.42], [4.55, 4.08, 43.42], [2.89, 2.86, 43.19], [5.75, 5.75, 43.19], [1.67, 4.54, 42.89], [1.21, 1.65, 42.89], [2.86, 0.15, 41.14], [0.02, 3.05, 41.14], [3.27, 2.78, 41.17], [5.37, 5.67, 41.17], [1.26, 1.61, 39.45], [1.62, 4.5, 39.45], [0.0, 5.76, 39.16], [2.88, 2.87, 39.16], [4.5, 4.14, 38.88], [4.14, 1.25, 38.88], [2.91, 5.6, 37.15], [5.73, 2.72, 37.15], [2.49, 2.96, 37.15], [0.4, 0.07, 37.15], [4.14, 1.25, 35.43], [4.5, 4.14, 35.42], [2.88, 2.87, 35.14], [0.0, 5.76, 35.14], [1.63, 4.5, 34.85], [1.26, 1.61, 34.85], [2.85, 0.14, 33.13], [0.03, 3.04, 33.13], [3.28, 2.79, 33.13], [5.37, 5.68, 33.13], [1.27, 1.61, 31.42], [1.62, 4.49, 31.42], [0.0, 5.77, 31.13], [2.88, 2.88, 31.13], [4.49, 4.15, 30.84], [4.15, 1.26, 30.84], [2.91, 5.61, 29.13], [5.73, 2.72, 29.13], [2.47, 2.96, 29.13], [0.41, 0.08, 29.13], [4.15, 1.26, 27.42], [4.49, 4.15, 27.42], [2.88, 2.88, 27.13], [5.76, 5.77, 27.13], [1.61, 4.49, 26.82], [1.27, 1.6, 26.82]], "largest_force_eV_per_A": 0.061}, "run_times": ["structure search with the learned potential PET-MAD and D3 (100 atoms): 317 s on 16 vCPUs (AMD EPYC).", "r²SCAN+rVV10 potentials and edges of a bulk crystal in our DFT code, 2 runs (20 atoms): 13 to 15 s each on 16 vCPUs (AMD EPYC).", "HSE06 band edges of a bulk crystal in our DFT code, 2 runs (20 atoms): 12 to 32 s each on 60 vCPUs (AMD EPYC).", "r²SCAN+rVV10 relaxation of a slab in our DFT code, 7 runs (50 to 100 atoms): 41 to 534 s each on 16 vCPUs (AMD EPYC, Intel Xeon).", "r²SCAN+rVV10 single point of a slab in our DFT code, 7 runs (50 to 100 atoms): 25 to 148 s each on 16 vCPUs (AMD EPYC, Intel Xeon)."]}